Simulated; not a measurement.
{"formula": "MgHf2P3", "space_group": "P-3m1", "property": "plasma frequency and Fermi velocity", "method": {"name": "r²SCAN", "program": "The DFT code and BoltzTraP2 26.3.1", "known_error": "In our tests on 28 metals, its plasma frequencies missed the measured ones by 13% in the median and were mostly too high, most of all in the magnets Fe and FeSn, at 1.7 and 2.6 times the measured."}, "notes": ["BoltzTraP2 interpolated the bands from 598 irreducible k-points. The sums over the Fermi surface are at 300 K, without spin–orbit coupling. The plasma frequency is Drude's, unscreened. All electrons are taken to have one mean free path λ, which isn't calculated. Correlations that make electrons heavier are left out."], "values": {"plasma_frequency_eV": 4.08, "rms_fermi_velocity_1e5_m_per_s": 7.61, "resistivity_times_mean_free_path_1e-16_ohm_m2": 22.8, "lowest_plasma_frequency_eV": 2.45, "highest_plasma_frequency_eV": 4.69, "resistivity_times_mean_free_path_along_best_axis_1e-16_ohm_m2": 17.3, "resistivity_times_mean_free_path_along_worst_axis_1e-16_ohm_m2": 61.6}, "structure": {"cell": {"a": 3.704, "c": 9.274}, "sites": [["Mg", "1a", 0, 0, 0], ["Hf", "2d", "1/3", "2/3", 0.337], ["P", "1b", 0, 0, 0.5], ["P", "2d", "1/3", "2/3", 0.8265]], "relaxed_in": "r²SCAN", "starting_structure": "a guess, made by putting other elements into another crystal's structure, and relaxing or resizing it with learned potentials"}, "ground_state": {"method": "r²SCAN", "program": "dft", "energy_above_hull_meV_per_atom": 4, "magnetic_order": "none"}, "notes_on_the_results": {"notes": ["The plasma frequency is 4.69 eV in the ab plane and 2.45 along c, with a root mean square of 4.08. On their own k-mesh, these sums have 0.20 states per eV and atom at the Fermi level.", "The resistivity times λ is 17.3 × 10⁻¹⁶ Ω m² in the ab plane and 61.6 along c, with a harmonic mean of 22.8."]}, "run_times": {"this_property": ["r²SCAN single point with band energies, 2 runs (6 atoms, 540 k-points): 10 s (bands at 91 k-points) and 15 s (bands at 202 k-points) on 4 vCPUs (AMD EPYC).", "r²SCAN single point with band energies, 3 runs (6 atoms, 540 k-points): from 8 s to 13 s (both of those: bands at 320 k-points) on 16 vCPUs (AMD EPYC), summing to 33 s.", "BoltzTraP2, band interpolation and Boltzmann transport, 3 runs (6 atoms, 6 bands): from 5 s (202 irreducible k-points) to 8 s (598 irreducible k-points) on 4 vCPUs (AMD EPYC), summing to 19 s.", "Together these used 12 vCPU-minutes."]}}